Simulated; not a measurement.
{"series": "Adsorption of the compounds M(NMe2)4 on GaN(0001), with NH₂ on three in four of the top Ga atoms and NH₃ on the rest", "what_changes": "the central atom M", "about": "These values are gathered from the members' own records, and the series may have further members that aren't given here. A pair of members is compared in the methods that have both. The methods disagree on it if two put it in opposite orders, each by more than any stated margin, and it's otherwise too close to tell if one is within that margin. Signs are counted likewise. A percentage is null where the mean size is within the margin. Agreement between methods doesn't show that they're right.", "quantities": [{"quantity": "adsorption energy, in eV", "methods_and_checks": ["Plane-wave PAW DFT, with one adsorbate in a periodic slab's cell. A learned potential proposed the poses, r²SCAN+rVV10 relaxed the best, and the other functionals took its lowest structure, which they relaxed again on metals and left as it was elsewhere, so another form may be lower in them. Each value is for the lowest structure found in which the adsorbate stays whole, counted from the clean slab and the free adsorbate, and is negative for binding. A member that reacted in every start, or in effect in its lowest structure, is missing. Reactions weren't searched for and no barrier was calculated, so a member with no remark on a lower product may be only metastable too. Members can also differ in their cell, as each one's coverage shows, and unlike surfaces in their slab's thickness and in how fully they're ended."], "members": [{"member": "Ti(NMe2)4", "note": "1.0 per nm²; no bond to the surface; its class is unchecked against measurements", "r²SCAN+rVV10": -0.72, "rev-vdW-DF2": -0.58, "RPBE-D3": -0.68, "HSE06-D3": -0.74, "ωB97M-V": -0.78}, {"member": "Zr(NMe2)4", "note": "1.0 per nm²; no bond to the surface; its class is unchecked against measurements", "r²SCAN+rVV10": -0.83, "rev-vdW-DF2": -0.64, "RPBE-D3": -0.75, "HSE06-D3": -0.82, "ωB97M-V": -0.9}, {"member": "Sn(NMe2)4", "note": "1.0 per nm²; no bond to the surface; its class is unchecked against measurements", "r²SCAN+rVV10": -0.74, "rev-vdW-DF2": -0.6, "RPBE-D3": -0.67, "HSE06-D3": -0.73, "ωB97M-V": -0.79}, {"member": "Hf(NMe2)4", "note": "1.0 per nm²; no bond to the surface; its class is unchecked against measurements", "r²SCAN+rVV10": -0.75, "rev-vdW-DF2": -0.6, "RPBE-D3": -0.71, "HSE06-D3": -0.77, "ωB97M-V": -0.82}], "agreement": {"margin": 0.05, "all methods": {"on_each_member's_sign": {"agree": 4, "disagree": 0}, "on_each_pair's_order": {"agree": 1, "disagree": 0, "too_close_to_tell": 5}}, "rev-vdW-DF2 against r²SCAN+rVV10": {"on_each_member's_sign": {"agree": 4, "disagree": 0}, "on_each_pair's_order": {"agree": 1, "disagree": 0, "too_close_to_tell": 5}, "mean_difference": 0.155, "mean_absolute_difference_as_percent_of_the_mean_size": 20.4, "mean_absolute_difference_in_changes_between_members_as_percent_of_their_mean_size": 47.1}, "RPBE-D3 against r²SCAN+rVV10": {"on_each_member's_sign": {"agree": 4, "disagree": 0}, "on_each_pair's_order": {"agree": 2, "disagree": 0, "too_close_to_tell": 4}, "mean_difference": 0.0575, "mean_absolute_difference_as_percent_of_the_mean_size": 7.6, "mean_absolute_difference_in_changes_between_members_as_percent_of_their_mean_size": 44.1}, "HSE06-D3 against r²SCAN+rVV10": {"on_each_member's_sign": {"agree": 4, "disagree": 0}, "on_each_pair's_order": {"agree": 2, "disagree": 0, "too_close_to_tell": 4}, "mean_difference": -0.005, "mean_absolute_difference_as_percent_of_the_mean_size": 2.0, "mean_absolute_difference_in_changes_between_members_as_percent_of_their_mean_size": 35.3}, "ωB97M-V against r²SCAN+rVV10": {"on_each_member's_sign": {"agree": 4, "disagree": 0}, "on_each_pair's_order": {"agree": 3, "disagree": 0, "too_close_to_tell": 3}, "mean_difference": -0.0625, "mean_absolute_difference_as_percent_of_the_mean_size": 8.2, "mean_absolute_difference_in_changes_between_members_as_percent_of_their_mean_size": 20.6}}}]}